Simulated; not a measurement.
{"property": "binding of a point defect to a dislocation", "host": "Ta", "host_structure": "bcc", "dislocation": "1/2⟨111⟩ screw dislocation", "burgers_vector": "1/2⟨111⟩, 2.84 Å long", "line": "⟨111⟩", "defect": "Mg in place of Ta", "series": ["Substitutes for Ta, and its vacancy, at the 1/2⟨111⟩ screw dislocation in Ta, by defect", "Mg in place of Ta at the dislocations of Ta, by dislocation", "Substitutional Mg at the 1/2⟨111⟩ screw dislocation in bcc elements, by host"], "definition": "The defect's energy in the perfect crystal less that at its best place found at the core, each over the same cell without it, so that a positive value means attraction. The defect is defined by the atoms added and removed, and may take any shape.", "cell": "A periodic cell of 405 atoms, 8.5 Å long along the line, has two straight dislocations of opposite sign. Each lies 20 Å from the nearest other, and the cell was strained to cancel its mean normal stresses across the line, which leaves shear stresses of up to 0.2 GPa. One dislocation takes the defect.", "method": "Plane-wave PAW DFT in our DFT code, at 0 K, with no vibrations or spin–orbit coupling. Every run has a cutoff of 330 eV (the middle of its fade, and below the program's default for many elements), with our DFT code's larger frozen core for Ta, and Gaussian smearing of 0.25 eV. PBEsol relaxed the structures, at its own lattice. The values in r²SCAN and RPBE are single points on those, scaled to each one's own volume. Each supercell's energy follows our DFT code's search for lower electronic states, magnetic ones included. The reference is a perfect supercell of 216 atoms with the same length along the line. Forces are under 0.02 eV/Å, with the atoms over 11 Å across the line from the defect held, on a 1×1×2 k-mesh that is shifted by a quarter step. Half-shifted meshes of 2×2×7 and 3×3×7 in the two cells, run from the same moments with no new search, change PBEsol's binding by -0.01 eV, which is added to each method's value. They also decide between places within 0.08 eV.", "search": "At the core the learned potential PET-MAD made 29 relaxations, from unlike sites and from random leaps. DFT relaxed 4 structures: the lowest of those and some sites picked for their strain or bonding. The perfect crystal was searched likewise, with 1 in DFT.", "known_errors": "This kind of calculation narrowly missed its check against measurements. r²SCAN gave 9 of 13 bindings within a factor of 1.5 (median error 18%), while H in Al, N in Fe, O in Ta and Ag in Al were 36 to 70% too weak. Differences between like cases had 13 of 16 signs right, but a median error of 53%, where 50% was allowed. That covers only the hosts Al, Fe, Ni, Cu, Ag, Ta and W. In a test with embedded-atom potentials, this cell bound a vacancy 1% more strongly in W and 7% more strongly in Fe than a cell over twice as wide. In 5 DFT repeats, a line at least half as long again changed the binding by 0.015 eV (3%) on average. In 11 random cases, a search twice as wide and from another seed changed none by over 0.03 eV (3%). On nine bindings in Al, Cu, Mo and W, eight of them in smaller cells, r²SCAN in VASP differed by 0.012 eV (2%) on average, and by at most 0.035 eV (9%). On 27 in Al, Nb and Ta it differed by 0.029 eV (4%) on average, and most for Fe, whose moments differed too: by 0.12 eV (14%) in Ta, and by 0.23 eV in Nb, where our DFT code found no binding. In 58 tests of r²SCAN, PBEsol and RPBE on small cells, these settings gave forces within 0.5% of those at 600 eV with the default cores.", "binding_energy_eV": {"PBEsol": 0.12, "r²SCAN": 0.14, "RPBE": 0.14}, "agreement": "All find attraction. They span 0.02 eV, or 15% of their mean size.", "by_place": {"about": "PBEsol's binding at each unlike place that it relaxed, on the relaxations' mesh, plus the finer meshes' change of the best place's binding. So the other rows can be 0.1 eV off.", "columns": ["x from the core's middle (Å)", "y", "the clean site's volume (% over the crystal's)", "nearest atoms", "binding (eV)"], "rows": [[2.6, 1.5, 0.6, "12 Ta at 2.82–3.30 Å", 0.12], [-0.2, 1.5, 2.5, "12 Ta at 2.82–3.38 Å", 0.08], [-9.6, -10.2, 0.1, "14 Ta at 2.88–3.31 Å", -0.02, "between the dislocations"], [-1.6, -5.6, -0.3, "14 Ta at 2.85–3.48 Å", -0.07]]}, "structures_in_PBEsol": {"about": "Of the main states. Atoms are given in Å from the guest, with z along the line, and at the core y normal to {110}. The crystal's nearest neighbours are 2.84 Å apart. A Löwdin charge depends on its basis, and suits only a comparison of the two places.", "clean_core": {"atoms_unlike_the_crystal's_by_common_neighbour_analysis_in_2.84_ang_of_line": {"other": 3}}, "at_the_core": {"ang_from_the_core's_middle": 3.0, "clean_site's_Voronoi_volume_percent_over_the_crystal's": 0.6, "nearest_atoms": "12 Ta at 2.82–3.30 Å", "ang_off_its_site": 0.06, "host_atoms_that_moved_over_0.3_bonds": 0, "Lowdin_charge_e": 1.2, "moment_added_to_the_cell_muB": 0.0, "atoms": ["Mg 0.00 0.00 0.00", "Ta 1.31 2.35 -0.85", "Ta 2.68 -0.05 0.88", "Ta -0.06 -0.06 -2.85", "Ta -0.08 -0.02 2.85", "Ta -2.84 -0.04 -0.31", "Ta -1.46 -2.43 0.35", "Ta 1.20 -2.39 -1.33", "Ta -1.47 2.24 1.34", "Ta -1.43 2.24 -1.53", "Ta 1.21 -2.36 1.54", "Ta 2.60 -0.06 -1.99", "Ta 1.26 2.29 2.01", "Ta -1.49 -2.46 -2.50", "Ta -2.88 -0.05 2.54", "Ta -2.84 -0.05 -3.15"]}, "in_the_perfect_crystal": {"nearest_atoms": "14 Ta at 2.88–3.29 Å", "ang_off_its_site": 0.0, "host_atoms_that_moved_over_0.3_bonds": 0, "Lowdin_charge_e": 1.2, "moment_added_to_the_cell_muB": 0.0, "atoms": ["Mg 0.00 0.00 0.00", "Ta 0.00 0.00 2.88", "Ta 0.00 0.00 -2.88", "Ta -1.37 2.37 0.97", "Ta 1.37 -2.37 -0.97", "Ta -2.74 0.00 -0.97", "Ta 2.74 0.00 0.97", "Ta 1.38 2.37 -0.98", "Ta -1.38 -2.37 0.98", "Ta -1.34 -2.33 -1.89", "Ta 1.34 2.33 1.89", "Ta -1.34 2.33 -1.89", "Ta 1.34 -2.33 1.89", "Ta -2.69 0.00 1.90", "Ta 2.69 0.00 -1.90"]}}, "run_times": ["PBEsol relaxation of the host alone in the dipole's cell, with a search for lower electronic states, in our DFT code (405 atoms): 93 s on one H100.", "a search of a defect's sites and shapes, with the learned potential PET-MAD, 2 runs (216 to 405 atoms): 58 to 61 s each on 16 vCPUs (AMD EPYC).", "PBEsol relaxation of the defect in the dipole's cell, with a search for lower electronic states, in our DFT code, 4 runs (405 atoms): 85 to 90 s each on one H100.", "PBEsol single point of the host alone in the dipole's cell, on a finer mesh, in our DFT code (405 atoms): 29 s on one H200.", "PBEsol single point of the defect in the dipole's cell, on a finer mesh, in our DFT code, 2 runs (405 atoms): 29 s each on one H100.", "r²SCAN single point of the defect in the dipole's cell, with a search for lower electronic states, in our DFT code (405 atoms): 125 s on one H100.", "r²SCAN single point of the host alone in the dipole's cell, with a search for lower electronic states, in our DFT code (405 atoms): 117 s on one H200.", "RPBE single point of the defect in the dipole's cell, with a search for lower electronic states, in our DFT code (405 atoms): 69 s on one H100.", "RPBE single point of the host alone in the dipole's cell, with a search for lower electronic states, in our DFT code (405 atoms): 63 s on one H200.", "PBEsol relaxation of the host alone in the perfect supercell, with a search for lower electronic states, in our DFT code (216 atoms): 680 s on 16 vCPUs (AMD EPYC).", "PBEsol relaxation of the defect in the perfect supercell, with a search for lower electronic states, in our DFT code (216 atoms): 2,168 s on 16 vCPUs (Intel Xeon).", "PBEsol single point of the host alone in the perfect supercell, on a finer mesh, in our DFT code (216 atoms): 20 s on one H200.", "PBEsol single point of the defect in the perfect supercell, on a finer mesh, in our DFT code (216 atoms): 19 s on one H100.", "r²SCAN single point of the defect in the perfect supercell, with a search for lower electronic states, in our DFT code (216 atoms): 39 s on one H100.", "r²SCAN single point of the host alone in the perfect supercell, with a search for lower electronic states, in our DFT code (216 atoms): 1,587 s on 16 vCPUs (AMD EPYC).", "RPBE single point of the defect in the perfect supercell, with a search for lower electronic states, in our DFT code (216 atoms): 26 s on one H100.", "RPBE single point of the host alone in the perfect supercell, with a search for lower electronic states, in our DFT code (216 atoms): 688 s on 16 vCPUs (AMD EPYC)."]}